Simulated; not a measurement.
{"series": "Wet etching by water, helped by NH₃, with 3 further water molecules: Si–CH₂SiH₃, with OH or F on the centre", "what_changes": "the number of F groups on the centre", "about": "These values are gathered from the members' own records, and the series may have further members that aren't given here. A pair of members is compared in the methods that have both. The methods disagree on it if two put it in opposite orders, each by more than any stated margin, and it's otherwise too close to tell if one is within that margin. Signs are counted likewise. A percentage is null where the mean size is within the margin. Agreement between methods doesn't show that they're right.", "quantities": [{"quantity": "the free-energy barrier at 25 °C, in kJ/mol, as the largest rise from the separate reactants, their complex or an intermediate", "methods_and_checks": ["Each cluster is a free molecule, whose name gives the bond that breaks after a dash, or as atoms 1 and 2 of its SMILES, and one step's rate isn't a film's etch rate. The functionals' values are def2-TZVPD single points by PySCF 2.15.1, in SMD water unless another continuum is named, on B3LYP-D4's structures, which a learned potential proposed, and with B3LYP-D4's vibrations. Any CCSD(T) is Psi4 1.11's DLPNO, with MP2's correction to the basis limit and ωB97M-V's solvation. The separate reactants are the cluster alone, and the etchant with its waters, each at 1 mol/L but for water, which is pure. Every method's barrier is along the path whose top is the lowest found by ωB97M-V, though it may start from a minimum beside that path, and every method's highest free energy is on that same path, which needn't be the lowest by the other methods. These calculations missed their check against measurements. ωB97M-V's barriers are 13 kJ/mol (17%) off on average for molecules in water, and order 49 of 53 clearly different pairs rightly, but its differences are about as far off as the measured ones are large. Against films' etch rates it's 27 kJ/mol (30%) off for Si, Ge and their compounds, and 44 (54%) too low for metals' oxides. It orders only 24 of 35 clear pairs of films rightly, and wrongly makes nitride faster than silica in dilute HF, and Ge slower than Si in H₂O₂.", "Water's own path also runs in such a bath, so a barrier above water's doesn't mean that this etchant slows the step."], "members": [{"member": "Si(OH)₃–CH₂SiH₃", "note": "Associative.", "ωB97M-V": 134.7, "PBE0-D3(BJ)": 131.9, "r²SCAN-D4": 126.2, "LC-ωPBE-D3(BJ)": 147.2, "ωB97M-V in C-PCM": 135.5}, {"member": "Si(OH)₂F–CH₂SiH₃", "note": "Associative.", "ωB97M-V": 127.7, "PBE0-D3(BJ)": 121.4, "r²SCAN-D4": 116.1, "LC-ωPBE-D3(BJ)": 137.2, "ωB97M-V in C-PCM": 130.1}, {"member": "Si(OH)F₂–CH₂SiH₃", "note": "Associative.", "ωB97M-V": 136.8, "PBE0-D3(BJ)": 132.3, "r²SCAN-D4": 127.2, "LC-ωPBE-D3(BJ)": 146.8, "ωB97M-V in C-PCM": 135.5}, {"member": "SiF₃–CH₂SiH₃", "note": "Associative.", "ωB97M-V": 135.2, "PBE0-D3(BJ)": 130.5, "r²SCAN-D4": 121.9, "LC-ωPBE-D3(BJ)": 135.2, "ωB97M-V in C-PCM": 132.6}], "agreement": {"margin": 4.0, "all methods": {"on_each_member's_sign": {"agree": 4, "disagree": 0}, "on_each_pair's_order": {"agree": 2, "disagree": 0, "too_close_to_tell": 4}}, "PBE0-D3(BJ) against ωB97M-V": {"on_each_member's_sign": {"agree": 4, "disagree": 0}, "on_each_pair's_order": {"agree": 3, "disagree": 0, "too_close_to_tell": 3}, "mean_difference": -4.57, "mean_absolute_difference_as_percent_of_the_mean_size": 3.4, "mean_absolute_difference_in_changes_between_members_as_percent_of_their_mean_size": 38.5}, "r²SCAN-D4 against ωB97M-V": {"on_each_member's_sign": {"agree": 4, "disagree": 0}, "on_each_pair's_order": {"agree": 3, "disagree": 0, "too_close_to_tell": 3}, "mean_difference": -10.7, "mean_absolute_difference_as_percent_of_the_mean_size": 8.0, "mean_absolute_difference_in_changes_between_members_as_percent_of_their_mean_size": 59.0}, "LC-ωPBE-D3(BJ) against ωB97M-V": {"on_each_member's_sign": {"agree": 4, "disagree": 0}, "on_each_pair's_order": {"agree": 2, "disagree": 0, "too_close_to_tell": 4}, "mean_difference": 8.0, "mean_absolute_difference_as_percent_of_the_mean_size": 6.0, "mean_absolute_difference_in_changes_between_members_as_percent_of_their_mean_size": 136.7}, "ωB97M-V in C-PCM against ωB97M-V": {"on_each_member's_sign": {"agree": 4, "disagree": 0}, "on_each_pair's_order": {"agree": 2, "disagree": 0, "too_close_to_tell": 4}, "mean_difference": -0.175, "mean_absolute_difference_as_percent_of_the_mean_size": 1.3, "mean_absolute_difference_in_changes_between_members_as_percent_of_their_mean_size": 61.5}}}, {"quantity": "the path's highest free energy above the separate reactants at 25 °C, in kJ/mol", "methods_and_checks": ["Each cluster is a free molecule, whose name gives the bond that breaks after a dash, or as atoms 1 and 2 of its SMILES, and one step's rate isn't a film's etch rate. The functionals' values are def2-TZVPD single points by PySCF 2.15.1, in SMD water unless another continuum is named, on B3LYP-D4's structures, which a learned potential proposed, and with B3LYP-D4's vibrations. Any CCSD(T) is Psi4 1.11's DLPNO, with MP2's correction to the basis limit and ωB97M-V's solvation. The separate reactants are the cluster alone, and the etchant with its waters, each at 1 mol/L but for water, which is pure. Every method's barrier is along the path whose top is the lowest found by ωB97M-V, though it may start from a minimum beside that path, and every method's highest free energy is on that same path, which needn't be the lowest by the other methods. These calculations missed their check against measurements. ωB97M-V's barriers are 13 kJ/mol (17%) off on average for molecules in water, and order 49 of 53 clearly different pairs rightly, but its differences are about as far off as the measured ones are large. Against films' etch rates it's 27 kJ/mol (30%) off for Si, Ge and their compounds, and 44 (54%) too low for metals' oxides. It orders only 24 of 35 clear pairs of films rightly, and wrongly makes nitride faster than silica in dilute HF, and Ge slower than Si in H₂O₂.", "Water's own path also runs in such a bath, so a barrier above water's doesn't mean that this etchant slows the step."], "members": [{"member": "Si(OH)₃–CH₂SiH₃", "ωB97M-V": 134.7, "PBE0-D3(BJ)": 131.9, "r²SCAN-D4": 126.2, "LC-ωPBE-D3(BJ)": 147.2, "ωB97M-V in C-PCM": 135.5}, {"member": "Si(OH)₂F–CH₂SiH₃", "ωB97M-V": 127.7, "PBE0-D3(BJ)": 121.4, "r²SCAN-D4": 116.1, "LC-ωPBE-D3(BJ)": 137.2, "ωB97M-V in C-PCM": 130.1}, {"member": "Si(OH)F₂–CH₂SiH₃", "ωB97M-V": 130.7, "PBE0-D3(BJ)": 124.1, "r²SCAN-D4": 118.2, "LC-ωPBE-D3(BJ)": 139.7, "ωB97M-V in C-PCM": 133.0}, {"member": "SiF₃–CH₂SiH₃", "ωB97M-V": 117.2, "PBE0-D3(BJ)": 116.2, "r²SCAN-D4": 100.4, "LC-ωPBE-D3(BJ)": 116.6, "ωB97M-V in C-PCM": 121.4}], "agreement": {"margin": 4.0, "all methods": {"on_each_member's_sign": {"agree": 4, "disagree": 0}, "on_each_pair's_order": {"agree": 4, "disagree": 0, "too_close_to_tell": 2}}, "PBE0-D3(BJ) against ωB97M-V": {"on_each_member's_sign": {"agree": 4, "disagree": 0}, "on_each_pair's_order": {"agree": 4, "disagree": 0, "too_close_to_tell": 2}, "mean_difference": -4.17, "mean_absolute_difference_as_percent_of_the_mean_size": 3.3, "mean_absolute_difference_in_changes_between_members_as_percent_of_their_mean_size": 36.6}, "r²SCAN-D4 against ωB97M-V": {"on_each_member's_sign": {"agree": 4, "disagree": 0}, "on_each_pair's_order": {"agree": 4, "disagree": 0, "too_close_to_tell": 2}, "mean_difference": -12.3, "mean_absolute_difference_as_percent_of_the_mean_size": 9.7, "mean_absolute_difference_in_changes_between_members_as_percent_of_their_mean_size": 46.5}, "LC-ωPBE-D3(BJ) against ωB97M-V": {"on_each_member's_sign": {"agree": 4, "disagree": 0}, "on_each_pair's_order": {"agree": 4, "disagree": 0, "too_close_to_tell": 2}, "mean_difference": 7.6, "mean_absolute_difference_as_percent_of_the_mean_size": 6.2, "mean_absolute_difference_in_changes_between_members_as_percent_of_their_mean_size": 71.7}, "ωB97M-V in C-PCM against ωB97M-V": {"on_each_member's_sign": {"agree": 4, "disagree": 0}, "on_each_pair's_order": {"agree": 4, "disagree": 0, "too_close_to_tell": 2}, "mean_difference": 2.43, "mean_absolute_difference_as_percent_of_the_mean_size": 1.9, "mean_absolute_difference_in_changes_between_members_as_percent_of_their_mean_size": 18.6}}}]}